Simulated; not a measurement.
{"formula": "CoNb2S4", "space_group": "Pnnm", "property": "Bader charges", "method": {"name": "r²SCAN, with Bader's analysis of the density", "program": "our DFT code", "known_error": "In our tests on over 100 crystals, our DFT code's and VASP's mean charges of an element differed by 0.01 e in the median, and by about 0.3 e at most, in perchlorates, where our DFT code's match a calculation with all the electrons."}, "notes": ["Sites are numbered by element in the order of the structure's list, and are given only where an element's atoms differ by 0.05 e or more.", "A Bader charge is not an oxidation state: in a salt it's usually smaller, and in an alloy it also counts how the atoms share the space.", "Our own script averages the atoms' charges, and gives any maximum of the density on a bond between two like atoms of a non-metal or metalloid to those atoms.", "Electrons between the atoms, as in an electride, count as an atom's unless the density has a maximum there.", "The remaining notes are on the crystal's structure and ground state.", "r²SCAN can give a metal moments that are too large, or that the real one lacks, and can choose the wrong order."], "caution": "The crystal's structure or ground state is in some doubt; see the notes after the results.", "values": {"mean_charges_e": {"Co": 0.85, "Nb": 1.55, "S": -0.99}, "charges_of_unlike_sites_e": {"S1": -1.01, "S2": -0.96}, "mean_basin_volumes_Å3": {"Co": 10.2, "Nb": 13.2, "S": 20.1}}, "structure": {"cell": {"a": 5.809, "b": 11.946, "c": 3.368}, "sites": [["Co", "2a", 0, 0, 0], ["Nb", "4g", 0.0052, 0.2517, 0], ["S", "4g", 0.3289, 0.6195, 0], ["S", "4g", 0.3283, 0.8804, 0]], "relaxed_in": "r²SCAN", "starting_structure": "a guess, made by putting other elements into another crystal's structure, and relaxing or resizing it with learned potentials"}, "ground_state": {"method": "r²SCAN", "program": "our DFT code", "energy_above_hull_meV_per_atom": 0, "magnetic_order": "antiferromagnetic"}, "notes_on_the_results": {"notes": ["The remaining notes are on the crystal's structure and ground state.", "The ground state's bands, in r²SCAN, touch or overlap only slightly, and that functional can close a real gap."]}, "run_times": {"this_property": ["Our DFT code, r²SCAN single point with Bader charges (28 atoms, 180 k-points, spin-polarised): 66 s on 16 vCPUs (AMD EPYC)."]}}